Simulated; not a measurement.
{"material": "I222 Ag₂BaSnSe₄(010) on Cmc2₁ Ag₅SbS₄(110)", "family": "junctions of semiconductors and insulators", "design": {"substrate": "Ag5SbS4", "film": "Ag2BaSnSe4", "fit": 1}, "method": "One abrupt interface between two stoichiometric slabs in vacuum, at 0 K, with the film strained to the substrate. Indices are on the axes of each space group's standard setting. Each crystal was relaxed beforehand in r²SCAN+rVV10 in VASP. The learned potential PET-MAD ranked its faces and endings, and with D3 chose the arrangement, and but for magnetic metals and some other magnets set the film's thinning and inner displacements and each slab's far face, which DFT holds as they are. r²SCAN+rVV10 in our DFT code (PAW, 480 eV, dipole correction) relaxed up to 6 Å on each side of the interface, and the same atoms of each slab alone, for up to three pairs of endings. The values are those of the pair with the highest work of separation less the cost of its two cuts, which is the potential's less what the bare slabs gain in DFT. Band edges are those of the unstrained bulk crystals in HSE06, plus any spin–orbit shift from r²SCAN in VASP, lined up by the atoms' potentials in each slab's middle, and followed to the interface along any field there.", "check_against_measurements": {"summary": "The valence offsets were compared with published measurements on 103 pairs, whatever face was measured, and the conduction offsets on 40, many of them derived from measured gaps. They were 0.91 and 0.93 eV off (root mean square). Half of the valence offsets were within 0.38 eV, but 19 missed by over 1 eV, and the worst by 3.9 eV. Sorted afterwards, those with a face that is said to be made neutral by a partly filled plane, or with a warning of a field, did no better than predicting no change, and those with a gap of over 6 eV were about 1.2 eV off. The work and the dipole are unchecked. About a fifth of the library was added after this comparison: most of its magnets, ordered alloys and semimetals, every crystal of over 24 atoms, and those with Pr, Nd or a noble gas.", "properties": {"valence offset": {"bar": "missed, with a mean error in a change of 0.92 eV, against a bar of 0.35 and 1.76 for predicting no change", "least_change_taken_as_resolved": "0.95 eV"}, "conduction offset": {"bar": "missed, with a mean error in a change of 0.70 eV, against a bar of 0.35 and 1.42 for predicting no change", "least_change_taken_as_resolved": "0.95 eV"}}}, "warnings": ["Nothing tests how far the two crystals would react in time, or whether this interface could be grown. Other faces, endings or oxygen contents can give very different values."], "caution": "Some of these results are doubtful; see the notes after them.", "substrate": {"formula": "Ag5SbS4", "space_group": "Cmc2_1", "lattice_lengths_A": [7.787, 12.319, 8.581], "face": "(110)", "cells_in_the_ending": 1, "outer_planes_before_relaxing": "Ag, S at 0.6 Å, S at 1.1 Å, Ag at 1.8 Å (the cut goes through a plane of Ag₂, and leaves it partly filled, with Ag)", "on_the_relaxed_bare_face": "each element's outermost atom lies at a depth of 0.0 Å for S, 0.2 Å for Ag and 2.4 Å for Sb", "hse06_gap_eV": 1.48, "r2scan_rvv10_gap_without_spin_orbit_coupling_eV": 1.01, "spin_orbit_coupling_included": true, "bare_ionisation_energy_eV": 6.17, "bare_electron_affinity_eV": 4.69}, "film": {"formula": "Ag2BaSnSe4", "space_group": "I222", "lattice_lengths_A": [7.139, 7.479, 8.349], "face": "(010)", "cells_in_the_ending": 1, "outer_planes_before_relaxing": "Se₂, Ag₂BaSn at 1.5 Å, Se₂ at 3.0 Å", "on_the_relaxed_bare_face": "each element's outermost atom lies at a depth of 0.0 Å for Se, 1.3 Å for Sn, 1.5 Å for Ag and 1.6 Å for Ba", "note": "The lattice lengths are the unstrained crystal's, and the bare levels the strained film's.", "hse06_gap_eV": 0.87, "r2scan_rvv10_gap_without_spin_orbit_coupling_eV": 0.39, "spin_orbit_coupling_included": true, "bare_ionisation_energy_eV": 4.98, "bare_electron_affinity_eV": 4.11}, "fit": "1 cell of Ag₂BaSnSe₄(010) on 1 of Ag₅SbS₄(110), with [100] along [1-10], in 62.5 Å² and 128 atoms; the film is strained by +2.8% and +2.1% in the plane and −2.6% along its normal", "values": {"valence_offset_eV": 0.94, "conduction_offset_eV": 0.33, "work_of_separation_J_per_m2": 0.88, "shortest_distance_across_A": 2.64, "interface_dipole_eV": -0.25, "alignment": "staggered (type II), with the lower conduction edge in Ag₅SbS₄ and the higher valence edge in Ag₂BaSnSe₄"}, "standard_errors": {}, "definitions": {"valence_offset_eV": "The film's valence edge less the substrate's.", "conduction_offset_eV": "The film's conduction edge less the substrate's.", "work_of_separation_J_per_m2": "The energy to part the interface into two relaxed slabs, with the film still strained.", "shortest_distance_across_A": "The shortest distance between an atom of the substrate and one of the film.", "interface_dipole_eV": "How far joining raises the film's levels against the substrate's, from where a common vacuum level puts them."}, "search": ["the learned potential PET-MAD, with D3's dispersion, relaxed 32 placings, and has a work of separation of 0.88 J/m² for this one", "Ag₅SbS₄ ends, before relaxing and in one cell of its face, in Ag, S at 0.6 Å, S at 1.1 Å, Ag at 1.8 Å (the cut goes through a plane of Ag₂, and leaves it partly filled, with Ag)", "Ag₂BaSnSe₄ ends, before relaxing and in one cell of its face, in Se₂, Ag₂BaSn at 1.5 Å, Se₂ at 3.0 Å", "Ag₂BaSnSe₄ is chiral, and the search may have laid it in either hand"], "other_endings": [], "bonding": "shortest distance across 2.64 Å (Se–Ag, the film's atom first); contacts within 1.17 times their covalent radii and 0.7 Å of both atoms' shortest: Se–Ag 8.0 per nm² at 2.64–3.09 Å, Ag–S 3.2 per nm² at 2.69–2.81 Å, Ag–Ag 1.6 per nm² at 2.96 Å, Ba–S 3.2 per nm² at 3.06–3.17 Å", "structure": {"cell_A": [[7.287, 0.0, 0.0], [0.0, 8.581, 0.0], [0.0, 0.0, 61.44]], "symbols": "Ag S S Ag Ag Ag Sb Ag S S S S Ag Sb Ag Ag Ag Ag S S S S Ag Ag Ag Ag Sb Ag S S S S Ag Sb Ag Ag Ag Ag S S S S Ag Ag Ag Ag Sb Ag S S S S Ag Sb Ag Ag Ag Ag S S S S Ag Ag Ag Ag Sb Ag S S S S Ag Sb Ag Ag Ag S S Ag Se Se Ag Ag Ba Sn Se Se Se Se Ag Ag Ba Sn Se Se Se Se Ag Ag Ba Sn Se Se Se Se Ag Ag Ba Sn Se Se Se Se Ag Ag Ba Sn Se Se Se Se Ag Ag Ba Sn Se Se", "substrate_atoms": 80, "positions_from_the_learned_potential_A": [[4.09, 6.18, 6.84], [1.92, 7.11, 6.61], [6.18, 5.13, 7.14], [2.86, 8.45, 8.3], [6.97, 7.24, 8.28], [1.98, 5.63, 8.68], [5.66, 3.69, 9.01], [2.18, 3.04, 10.22], [7.09, 0.34, 10.12], [4.01, 5.09, 10.23], [3.41, 0.97, 10.33], [0.25, 4.56, 10.38], [5.3, 7.21, 10.66], [1.73, 8.02, 11.38], [5.45, 1.29, 11.98], [0.45, 2.98, 12.42], [3.69, 4.24, 12.63], [6.63, 5.69, 12.74], [1.46, 0.87, 13.36], [4.86, 7.35, 13.37], [5.53, 3.06, 13.79], [1.64, 5.16, 13.81], [3.76, 1.4, 14.43], [6.7, 8.53, 14.54], [2.59, 7.24, 14.86], [5.05, 5.69, 15.24], [1.33, 3.68, 15.75], [5.16, 2.94, 16.49], [2.95, 0.31, 16.77], [7.0, 5.16, 16.86], [6.52, 0.87, 16.89], [3.27, 4.6, 16.97], [1.07, 7.24, 17.26], [4.9, 7.97, 18.0], [1.18, 1.4, 18.5], [3.64, 2.94, 18.89], [6.81, 4.24, 19.21], [2.47, 5.69, 19.32], [4.59, 0.87, 19.94], [0.7, 7.35, 19.96], [1.37, 3.06, 20.37], [4.77, 5.16, 20.39], [6.88, 1.4, 21.01], [2.54, 8.53, 21.12], [5.71, 7.24, 21.44], [0.89, 5.69, 21.83], [4.46, 3.68, 22.33], [1.0, 2.94, 23.07], [6.08, 0.31, 23.35], [2.84, 5.16, 23.44], [2.35, 0.87, 23.47], [6.4, 4.6, 23.56], [4.2, 7.24, 23.84], [0.74, 7.97, 24.58], [4.31, 1.4, 25.08], [6.77, 2.94, 25.47], [2.65, 4.24, 25.79], [5.6, 5.69, 25.9], [0.43, 0.87, 26.52], [3.83, 7.35, 26.54], [4.49, 3.06, 26.96], [0.61, 5.16, 26.97], [2.72, 1.4, 27.59], [5.7, 8.48, 27.65], [1.57, 7.24, 28.03], [4.01, 5.68, 28.41], [0.35, 3.71, 28.93], [4.15, 2.93, 29.6], [1.93, 0.27, 29.97], [6.0, 5.22, 29.98], [5.46, 0.79, 30.01], [2.27, 4.64, 30.19], [0.07, 7.24, 30.5], [3.87, 7.93, 31.22], [0.01, 1.4, 31.6], [2.67, 2.88, 32.02], [1.04, 5.45, 32.56], [3.57, 0.82, 33.1], [0.4, 3.04, 33.38], [5.69, 3.89, 32.07], [3.34, 0.3, 54.83], [0.52, 3.58, 54.83], [5.75, 3.4, 53.34], [5.4, 0.5, 53.34], [1.92, 6.24, 53.24], [1.93, 1.95, 53.51], [0.35, 0.49, 52.06], [3.5, 3.41, 52.06], [7.07, 4.76, 51.13], [4.07, 7.71, 51.13], [1.92, 7.77, 49.7], [1.93, 4.7, 49.7], [5.57, 1.95, 49.7], [5.57, 6.24, 49.71], [4.09, 4.75, 48.26], [7.05, 7.73, 48.26], [3.41, 0.45, 47.5], [0.44, 3.44, 47.5], [5.57, 3.48, 46.06], [5.57, 0.41, 46.06], [1.92, 6.24, 46.06], [1.93, 1.95, 46.06], [0.45, 0.46, 44.62], [3.4, 3.44, 44.62], [7.05, 4.74, 43.85], [4.09, 7.73, 43.86], [1.92, 7.77, 42.42], [1.93, 4.7, 42.41], [5.57, 1.95, 42.41], [5.57, 6.24, 42.42], [4.09, 4.75, 40.97], [7.05, 7.73, 40.97], [3.41, 0.45, 40.21], [0.44, 3.44, 40.22], [5.55, 3.5, 38.81], [5.57, 0.4, 38.76], [1.94, 6.27, 38.75], [1.89, 1.92, 38.77], [0.45, 0.43, 37.31], [3.37, 3.44, 37.37], [6.96, 4.86, 36.71], [4.05, 7.77, 36.55], [2.14, 7.82, 34.72], [1.81, 4.5, 35.26], [5.54, 1.99, 35.25], [5.58, 6.31, 35.14], [3.92, 4.95, 33.75], [7.14, 7.61, 33.52]], "relaxed_positions_A": [[4.09, 6.18, 6.84], [1.92, 7.11, 6.61], [6.18, 5.13, 7.14], [2.86, 8.45, 8.3], [6.97, 7.24, 8.28], [1.98, 5.63, 8.68], [5.66, 3.69, 9.01], [2.18, 3.04, 10.22], [7.09, 0.34, 10.12], [4.01, 5.09, 10.23], [3.41, 0.97, 10.33], [0.25, 4.56, 10.38], [5.3, 7.21, 10.66], [1.73, 8.02, 11.38], [5.45, 1.29, 11.98], [0.45, 2.98, 12.42], [3.69, 4.24, 12.63], [6.63, 5.69, 12.74], [1.46, 0.87, 13.36], [4.86, 7.35, 13.37], [5.53, 3.06, 13.79], [1.64, 5.16, 13.81], [3.76, 1.4, 14.43], [6.7, 8.53, 14.54], [2.59, 7.24, 14.86], [5.05, 5.69, 15.24], [1.33, 3.68, 15.75], [5.16, 2.94, 16.49], [2.95, 0.31, 16.77], [7.0, 5.16, 16.86], [6.52, 0.87, 16.89], [3.27, 4.6, 16.97], [1.07, 7.24, 17.26], [4.9, 7.97, 18.0], [1.18, 1.4, 18.5], [3.64, 2.94, 18.89], [6.81, 4.24, 19.21], [2.47, 5.69, 19.32], [4.59, 0.87, 19.94], [0.7, 7.35, 19.96], [1.37, 3.06, 20.37], [4.77, 5.16, 20.39], [6.88, 1.4, 21.01], [2.54, 8.53, 21.12], [5.71, 7.24, 21.44], [0.89, 5.69, 21.83], [4.46, 3.68, 22.33], [1.0, 2.94, 23.07], [6.08, 0.31, 23.35], [2.84, 5.16, 23.44], [2.35, 0.87, 23.47], [6.4, 4.6, 23.56], [4.2, 7.24, 23.84], [0.74, 7.97, 24.58], [4.31, 1.4, 25.08], [6.77, 2.94, 25.47], [2.65, 4.24, 25.79], [5.6, 5.69, 25.9], [0.43, 0.87, 26.52], [3.83, 7.35, 26.54], [4.49, 3.06, 26.96], [0.61, 5.16, 26.97], [2.72, 1.4, 27.59], [5.71, 8.48, 27.67], [1.54, 7.24, 28.04], [3.98, 5.67, 28.41], [0.35, 3.72, 28.94], [4.16, 2.93, 29.61], [1.94, 0.27, 29.97], [5.99, 5.21, 29.99], [5.46, 0.78, 30.01], [2.26, 4.65, 30.19], [0.03, 7.26, 30.5], [3.87, 7.93, 31.25], [0.05, 1.43, 31.57], [2.68, 2.86, 31.98], [1.03, 5.45, 32.57], [3.55, 0.83, 33.11], [0.41, 3.06, 33.37], [5.68, 3.85, 32.08], [3.33, 0.31, 54.82], [0.52, 3.59, 54.81], [5.74, 3.4, 53.32], [5.4, 0.5, 53.33], [1.92, 6.25, 53.22], [1.93, 1.95, 53.5], [0.35, 0.5, 52.05], [3.5, 3.41, 52.05], [7.07, 4.77, 51.11], [4.06, 7.72, 51.12], [1.92, 7.78, 49.69], [1.92, 4.71, 49.68], [5.56, 1.95, 49.68], [5.57, 6.25, 49.69], [4.08, 4.76, 48.24], [7.04, 7.74, 48.24], [3.41, 0.46, 47.48], [0.44, 3.45, 47.49], [5.56, 3.49, 46.04], [5.57, 0.42, 46.04], [1.92, 6.24, 46.04], [1.92, 1.96, 46.05], [0.44, 0.47, 44.6], [3.4, 3.45, 44.6], [7.05, 4.75, 43.84], [4.08, 7.74, 43.84], [1.92, 7.78, 42.4], [1.92, 4.71, 42.4], [5.56, 1.95, 42.4], [5.57, 6.25, 42.41], [4.08, 4.76, 40.96], [7.04, 7.74, 40.96], [3.41, 0.46, 40.19], [0.44, 3.45, 40.2], [5.53, 3.5, 38.81], [5.57, 0.43, 38.76], [1.93, 6.26, 38.76], [1.89, 1.93, 38.77], [0.44, 0.45, 37.31], [3.37, 3.43, 37.36], [6.95, 4.86, 36.69], [4.04, 7.76, 36.54], [2.12, 7.81, 34.74], [1.83, 4.55, 35.28], [5.55, 2.0, 35.28], [5.57, 6.31, 35.13], [3.91, 4.95, 33.73], [7.12, 7.62, 33.51]], "largest_force_eV_per_A": 0.037}, "notes_on_the_results": {"warnings": ["Ag₅SbS₄'s bare levels, and so the dipole, are those of its partly filled plane, and may be far from a real surface's. So may the line-up, where the crystals hardly bond.", "The joined cell has rearranged, moving an atom of Ag in Ag₅SbS₄ by 3.2 Å, and another search could end elsewhere."]}, "run_times": ["structure search with the learned potential PET-MAD and D3 (128 atoms): 238 s on 16 vCPUs (Intel Xeon).", "r²SCAN+rVV10 potentials and edges of a bulk crystal in our DFT code, 2 runs (8 to 20 atoms): 8 to 12 s each on 16 vCPUs (AMD EPYC).", "HSE06 band edges of a bulk crystal in our DFT code (20 atoms): 11 s on 60 vCPUs (AMD EPYC).", "HSE06 band edges of a bulk crystal in our DFT code (8 atoms): 16 s on 16 vCPUs (AMD EPYC).", "r²SCAN+rVV10 relaxation of a slab in our DFT code, 3 runs (48 to 128 atoms): 61 to 257 s each on 16 vCPUs (Intel Xeon).", "r²SCAN+rVV10 single point of a slab in our DFT code, 3 runs (48 to 128 atoms): 76 to 565 s each on 16 vCPUs (Intel Xeon)."]}